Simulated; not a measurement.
{"series": "Paramagnetic pairs with Y on a site of Al in wurtzite AlN, at the charge -2", "what_changes": "its partner (a small v is a vacancy)", "about": "These values are gathered from the members' own records, and the series may have further members that aren't given here. A pair of members is compared in the methods that have both. The methods disagree on it if two put it in opposite orders, each by more than any stated margin, and it's otherwise too close to tell if one is within that margin. Signs are counted likewise. A percentage is null where the mean size is within the margin. Agreement between methods doesn't show that they're right.", "quantities": [{"quantity": "the principal hyperfine coupling of ²⁷Al, for the shell and along the axis where it's largest in HSE06, in MHz", "methods_and_checks": ["These are calculated by DFT in VASP, in HSE06, a dielectric-dependent PBE0, r²SCAN and PBEsol, all at HSE06's static structure, with no spin–orbit coupling. Even in the hybrids, a small isotropic part can be off by tens of per cent or more for that reason, as each record's tests on radicals show. Each cell has one k-point. For the same spin density a coupling goes as 1/S. Against measured couplings, HSE06's median error in size was 7% for nuclei other than transition-metal guests' own, which passed our check, and 39% for those, which missed it: d³ and d⁵ ions were too small, and the d⁷ and d⁸ ions of Co, Ni and Cu too large."], "members": [{"member": "v_Al, S = 1/2", "HSE06": -33.8, "DD-PBE0": -33.7, "r²SCAN": -33.3, "PBEsol": -26.8}, {"member": "v_N, S = 1/2", "HSE06": 336.0, "DD-PBE0": 335.0, "r²SCAN": 343.0, "PBEsol": 306.0}], "agreement": {"margin": 1.0, "all methods": {"on_each_member's_sign": {"agree": 2, "disagree": 0}, "on_each_pair's_order": {"agree": 1, "disagree": 0}}, "DD-PBE0 against HSE06": {"on_each_member's_sign": {"agree": 2, "disagree": 0}, "on_each_pair's_order": {"agree": 1, "disagree": 0}, "mean_difference": -0.45, "mean_absolute_difference_as_percent_of_the_mean_size": 0.3, "mean_absolute_difference_in_changes_between_members_as_percent_of_their_mean_size": 0.3}, "r²SCAN against HSE06": {"on_each_member's_sign": {"agree": 2, "disagree": 0}, "on_each_pair's_order": {"agree": 1, "disagree": 0}, "mean_difference": 3.75, "mean_absolute_difference_as_percent_of_the_mean_size": 2.0, "mean_absolute_difference_in_changes_between_members_as_percent_of_their_mean_size": 1.8}, "PBEsol against HSE06": {"on_each_member's_sign": {"agree": 2, "disagree": 0}, "on_each_pair's_order": {"agree": 1, "disagree": 0}, "mean_difference": -11.5, "mean_absolute_difference_as_percent_of_the_mean_size": 10.0, "mean_absolute_difference_in_changes_between_members_as_percent_of_their_mean_size": 10.0}}}, {"quantity": "the principal hyperfine coupling of ¹⁴N, for the shell and along the axis where it's largest in HSE06, in MHz", "methods_and_checks": ["These are calculated by DFT in VASP, in HSE06, a dielectric-dependent PBE0, r²SCAN and PBEsol, all at HSE06's static structure, with no spin–orbit coupling. Even in the hybrids, a small isotropic part can be off by tens of per cent or more for that reason, as each record's tests on radicals show. Each cell has one k-point. For the same spin density a coupling goes as 1/S. Against measured couplings, HSE06's median error in size was 7% for nuclei other than transition-metal guests' own, which passed our check, and 39% for those, which missed it: d³ and d⁵ ions were too small, and the d⁷ and d⁸ ions of Co, Ni and Cu too large."], "members": [{"member": "v_Al, S = 1/2", "HSE06": 98.8, "DD-PBE0": 98.2, "r²SCAN": 118.0, "PBEsol": 77.2}, {"member": "v_N, S = 1/2", "HSE06": 38.2, "DD-PBE0": 38.2, "r²SCAN": 40.7, "PBEsol": 36.1}], "agreement": {"margin": 1.0, "all methods": {"on_each_member's_sign": {"agree": 2, "disagree": 0}, "on_each_pair's_order": {"agree": 1, "disagree": 0}}, "DD-PBE0 against HSE06": {"on_each_member's_sign": {"agree": 2, "disagree": 0}, "on_each_pair's_order": {"agree": 1, "disagree": 0}, "mean_difference": -0.3, "mean_absolute_difference_as_percent_of_the_mean_size": 0.4, "mean_absolute_difference_in_changes_between_members_as_percent_of_their_mean_size": 1.0}, "r²SCAN against HSE06": {"on_each_member's_sign": {"agree": 2, "disagree": 0}, "on_each_pair's_order": {"agree": 1, "disagree": 0}, "mean_difference": 10.9, "mean_absolute_difference_as_percent_of_the_mean_size": 15.8, "mean_absolute_difference_in_changes_between_members_as_percent_of_their_mean_size": 27.6}, "PBEsol against HSE06": {"on_each_member's_sign": {"agree": 2, "disagree": 0}, "on_each_pair's_order": {"agree": 1, "disagree": 0}, "mean_difference": -11.8, "mean_absolute_difference_as_percent_of_the_mean_size": 17.3, "mean_absolute_difference_in_changes_between_members_as_percent_of_their_mean_size": 32.2}}}]}